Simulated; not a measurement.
{"formula": "Ba3NbP3O", "space_group": "Pnma", "property": "phonon spectrum", "method": {"name": "harmonic phonons by finite displacements in r²SCAN+rVV10", "program": "The DFT code for the forces and phonopy 4.13 for the interpolation, with our own scripts for the force constants and sums", "known_error": "In our tests of r²SCAN on insulators without moments, the highest optical frequency at Γ, without any longitudinal shift, was typically 1.3% from the measured one (91 crystals) and the entropy at 298 K 1.2% (62), with nine in ten within about 6 and 4%, but one soft polar mode was 30% too low."}, "notes": ["The force constants are from frozen waves at 8 distinct wavevectors, on a superlattice that is at least 13 Å across.", "The LO–TO splitting is from Born charges and ε∞ found by perturbation theory with r²SCAN.", "The optical frequencies at Γ are without the shift of the longitudinal modes.", "The sums over the modes are given whether or not the crystal survives to each temperature, and leave out anharmonicity and thermal expansion.", "An instability between the calculated wavevectors could be missed, as could a weak one to a uniform strain.", "The Debye temperature is that of a Debye spectrum with the same mean frequency, and can lie far from the usual one, which rests on the sound waves.", "The dispersion's lines are in the reciprocal axes of the conventional cell, and run from Γ up to the wave that doubles the primitive cell. A point with * is interpolated, which is least sure for the lowest branches, and can make a real mode imaginary. At ζ = 0 the longitudinal modes have their shift for that direction. Only the lowest and the highest modes are listed, and … stands for the rest.", "Wavevectors q are in the reciprocal axes of the conventional cell.", "The remaining notes are on the crystal's structure and ground state.", "The gap in r²SCAN+rVV10 is typically 20 to 30% too narrow, by our tests."], "structure": {"cell": {"a": 6.634, "b": 10.927, "c": 13.254}, "sites": [["Ba", "4c", 0.2242, 0.25, 0.1287], ["Ba", "8d", 0.2464, 0.5449, 0.3675], ["Nb", "4c", 0.1654, 0.25, 0.5458], ["P", "4c", 0.2262, 0.25, 0.3689], ["P", "8d", 0.2369, 0.5578, 0.1161], ["O", "4c", 0.3827, 0.25, 0.9465]], "relaxed_in": "r²SCAN+rVV10", "starting_structure": "a guess, made by putting other elements into another crystal's structure, and relaxing or resizing it with learned potentials"}, "values": {"has_imaginary_modes": false, "highest_frequency_cm-1": 673, "optical_frequencies_at_gamma_cm-1": [20, 29, 41, 52, 52, 54, 55, 55, 55, 56, 60, 63, 68, 70, 72, 74, 75, 78, 80, 81, 82, 82, 87, 87, 90, 91, 92, 98, 103, 104, 109, 111, 112, 122, 125, 126, 127, 130, 130, 130, 135, 150, 151, 153, 155, 155, 155, 155, 156, 158, 161, 165, 166, 168, 171, 172, 175, 176, 181, 191, 192, 201, 204, 205, 211, 211, 214, 214, 221, 305, 312, 312, 319, 326, 330, 331, 336, 377, 381, 381, 381, 391, 392, 395, 397, 397, 401, 414, 421, 648, 650, 651, 656], "highest_longitudinal_frequency_at_gamma_cm-1": 673, "frequencies_at_zone_boundary_cm-1": {"q = (0, 0, 1/2)": [16, 16, 23, 23, 48, 48, 49, 49, 54, 54, 56, 56, 60, 60, 64, 64, 68, 68, 69, 69, 74, 74, 80, 80, 86, 86, 89, 89, 94, 94, 97, 97, 106, 106, 113, 113, 125, 125, 128, 128, 132, 132, 144, 144, 151, 151, 154, 154, 155, 155, 155, 155, 162, 162, 165, 165, 169, 169, 174, 174, 183, 183, 186, 186, 202, 202, 208, 208, 212, 212, 217, 217, 308, 308, 317, 317, 327, 327, 334, 334, 379, 379, 383, 383, 393, 393, 400, 400, 407, 407, 420, 420, 649, 649, 654, 654], "q = (0, 1/2, 0)": [28, 28, 29, 29, 45, 45, 50, 50, 57, 57, 62, 62, 63, 63, 64, 64, 73, 73, 76, 76, 79, 79, 83, 83, 84, 84, 89, 89, 90, 90, 97, 97, 102, 102, 106, 106, 127, 127, 129, 129, 134, 134, 139, 139, 151, 151, 153, 153, 155, 155, 156, 156, 161, 161, 166, 166, 170, 170, 172, 172, 179, 179, 186, 186, 203, 203, 206, 206, 216, 216, 222, 222, 309, 309, 315, 315, 330, 330, 335, 335, 376, 376, 386, 386, 389, 389, 400, 400, 402, 402, 433, 433, 649, 649, 652, 652], "q = (0, 1/2, 1/2)": [31, 31, 38, 38, 41, 41, 51, 51, 60, 60, 61, 61, 66, 66, 70, 70, 70, 70, 74, 74, 74, 74, 81, 81, 82, 82, 88, 88, 88, 88, 93, 93, 102, 102, 107, 107, 126, 126, 132, 132, 140, 140, 141, 141, 152, 152, 152, 152, 155, 155, 157, 157, 161, 161, 164, 164, 170, 170, 172, 172, 179, 179, 181, 181, 204, 204, 205, 205, 216, 216, 221, 221, 309, 309, 315, 315, 330, 330, 336, 336, 382, 382, 383, 383, 389, 389, 397, 397, 403, 403, 431, 431, 650, 650, 652, 652], "q = (1/2, 0, 0)": [33, 33, 47, 47, 59, 59, 61, 61, 66, 66, 67, 67, 74, 74, 75, 75, 79, 79, 82, 82, 87, 87, 87, 87, 90, 90, 93, 93, 96, 96, 97, 97, 103, 103, 109, 109, 123, 123, 125, 125, 130, 130, 132, 132, 150, 150, 151, 151, 156, 156, 164, 164, 165, 165, 172, 172, 177, 177, 180, 180, 182, 182, 187, 187, 207, 207, 213, 213, 215, 215, 218, 218, 312, 312, 318, 318, 334, 334, 339, 339, 379, 379, 385, 385, 391, 391, 392, 392, 397, 397, 399, 399, 654, 654, 667, 667], "q = (1/2, 0, 1/2)": [34, 34, 56, 56, 59, 59, 60, 60, 65, 65, 65, 65, 74, 74, 75, 75, 80, 80, 81, 81, 85, 85, 85, 85, 89, 89, 92, 92, 94, 94, 97, 97, 106, 106, 106, 106, 124, 124, 124, 124, 132, 132, 136, 136, 150, 150, 152, 152, 156, 156, 161, 161, 164, 164, 173, 173, 177, 177, 180, 180, 185, 185, 185, 185, 206, 206, 214, 214, 214, 214, 217, 217, 312, 312, 320, 320, 334, 334, 339, 339, 385, 385, 386, 386, 386, 386, 390, 390, 396, 396, 400, 400, 654, 654, 666, 666], "q = (1/2, 1/2, 0)": [53, 53, 53, 53, 62, 62, 62, 62, 66, 66, 66, 66, 74, 74, 74, 74, 80, 80, 80, 80, 83, 83, 83, 83, 90, 90, 90, 90, 96, 96, 96, 96, 106, 106, 106, 106, 128, 128, 128, 128, 131, 131, 131, 131, 152, 152, 152, 152, 159, 159, 159, 159, 166, 166, 166, 166, 179, 179, 179, 179, 183, 183, 183, 183, 207, 207, 207, 207, 219, 219, 219, 219, 315, 315, 315, 315, 339, 339, 339, 339, 380, 380, 380, 380, 392, 392, 392, 392, 401, 401, 401, 401, 659, 659, 659, 659], "q = (1/2, 1/2, 1/2)": [56, 56, 56, 56, 62, 62, 62, 62, 66, 66, 66, 66, 72, 72, 72, 72, 80, 80, 80, 80, 84, 84, 84, 84, 89, 89, 89, 89, 96, 96, 96, 96, 105, 105, 105, 105, 130, 130, 130, 130, 133, 133, 133, 133, 150, 150, 150, 150, 158, 158, 158, 158, 166, 166, 166, 166, 179, 179, 179, 179, 183, 183, 183, 183, 207, 207, 207, 207, 219, 219, 219, 219, 316, 316, 316, 316, 339, 339, 339, 339, 380, 380, 380, 380, 391, 391, 391, 391, 401, 401, 401, 401, 659, 659, 659, 659]}, "dispersion_cm-1": {"(ζ, 0, 0)": {"ζ = 0": [0, 0, 0, 20, 29, 41, 52, 52, 53, 55, 55, 55, 56, 60, 63, 67, 70, 72, "…", 421, 648, 650, 656, 673], "ζ = 1/4*": [21, 25, 29, 46, 53, 55, 56, 57, 59, 63, 63, 65, 65, 66, 69, 69, "…", 413, 651, 652, 661, 671], "ζ = 1/2": [33, 33, 47, 47, 59, 59, 61, 61, 66, 66, 67, 67, 74, 74, 75, 75, 79, 79, 82, 82, 87, 87, 87, 87, 90, 90, 93, 93, 96, 96, "…", 392, 392, 397, 397, 399, 399, 654, 654, 667, 667]}, "(0, ζ, 0)": {"ζ = 0": [0, 0, 0, 20, 29, 41, 52, 53, 54, 55, 55, 55, 56, 60, 63, 68, 70, 72, "…", 437, 648, 650, 651, 656], "ζ = 1/4*": [13, 14, 32, 35, 36, 43, 46, 47, 53, 55, 58, 60, 61, 62, 65, "…", 428, 436, 649, 650, 650, 655], "ζ = 1/2": [28, 28, 29, 29, 45, 45, 50, 50, 57, 57, 62, 62, 63, 63, 64, 64, 73, 73, 76, 76, 79, 79, 83, 83, 83, 83, 89, 89, 90, 90, "…", 400, 400, 402, 402, 433, 433, 649, 649, 652, 652]}, "(0, 0, ζ)": {"ζ = 0": [0, 0, 0, 20, 29, 41, 52, 52, 53, 55, 55, 55, 56, 60, 63, 67, 70, 72, "…", 421, 648, 650, 651, 656], "ζ = 1/4*": [9, 13, 20, 24, 32, 43, 50, 51, 53, 55, 57, 57, 59, 59, 65, "…", 421, 648, 650, 652, 655], "ζ = 1/2": [16, 16, 23, 23, 48, 48, 49, 49, 54, 54, 56, 56, 60, 60, 64, 64, 68, 68, 69, 69, 74, 74, 80, 80, 86, 86, 89, 89, 94, 94, "…", 400, 400, 407, 407, 420, 420, 649, 649, 654, 654]}}, "density_of_states": {"bin_width_cm-1": 40, "percent_of_modes": [2, 19, 16, 16, 13, 8, 0, 4, 4, 10, 3, 0, 0, 0, 0, 0, 4]}, "mean_frequency_cm-1": 195, "mean_frequency_by_element_cm-1": {"Ba": 88, "Nb": 222, "P": 223, "O": 400}, "debye_temperature_of_the_mean_frequency_K": 374, "widest_gap_cm-1": 211, "branch_groups": [{"branches": 36, "range_cm-1": [0, 113], "kinetic_energy_percent": {"Ba": 83}}, {"branches": 28, "range_cm-1": [122, 194], "kinetic_energy_percent": {"P": 61, "Ba": 20, "Nb": 16}}, {"branches": 8, "range_cm-1": [201, 228], "kinetic_energy_percent": {"P": 83, "Nb": 10}}, {"branches": 4, "range_cm-1": [305, 320], "kinetic_energy_percent": {"O": 84, "P": 14}}, {"branches": 4, "range_cm-1": [326, 340], "kinetic_energy_percent": {"O": 81, "P": 17}}, {"branches": 12, "range_cm-1": [376, 437], "kinetic_energy_percent": {"P": 69, "Nb": 26}}, {"branches": 4, "range_cm-1": [648, 673], "kinetic_energy_percent": {"O": 85, "Nb": 13}}], "zero_point_energy_meV_per_atom": 36.2, "vibrational_free_energy_meV_per_atom": {"50 K": 35, "100 K": 31, "200 K": 10, "298 K": -20, "600 K": -156, "1000 K": -394}, "vibrational_entropy_J_per_K_mol_atoms": {"50 K": 4.9, "100 K": 13.0, "200 K": 25.5, "298 K": 34.2, "600 K": 50.7, "1000 K": 63.2}, "isochoric_heat_capacity_J_per_K_mol_atoms": {"50 K": 8.4, "100 K": 15.1, "200 K": 20.6, "298 K": 22.6, "600 K": 24.3, "1000 K": 24.7}, "isochoric_specific_heat_at_298_K_J_per_g_K": 0.295, "mean_on_site_force_constant_N_per_m": {"Ba": 75, "Nb": 400, "P": 112, "O": 179}, "rms_displacement_along_one_axis_at_298_K_Å": {"Ba": 0.109, "Nb": 0.089, "P": 0.113, "O": 0.103}, "rms_displacement_along_one_axis_at_0_K_Å": {"Ba": 0.041, "Nb": 0.037, "P": 0.056, "O": 0.059}, "rms_displacement_by_axis_at_298_K_Å": {"Ba": {"a": 0.106, "b": 0.11, "c": 0.11}, "Nb": {"a": 0.083, "b": 0.093, "c": 0.088}, "P": {"a": 0.114, "b": 0.113, "c": 0.112}, "O": {"a": 0.092, "b": 0.107, "c": 0.109}}}, "ground_state": {"method": "r²SCAN+rVV10", "program": "dft", "energy_above_hull_meV_per_atom": 0, "magnetic_order": "none"}, "notes_on_the_results": {"notes": ["The zone's boundary is listed only where a wave doubles the cell. The softest mode there has 66% of its kinetic energy on Ba, 16% on P and 15% on Nb, and moves the atoms mostly along b."]}, "run_times": {"this_property": ["r²SCAN+rVV10 single point, 121 runs: from 17 s (32 atoms, 32 k-points) to 1.9 min (64 atoms, 16 k-points) on 16 vCPUs, summing to 1.8 h.", "r²SCAN DFPT permittivity and Born charges with their ground state (32 atoms, 45 k-points, further k-points of its own for the field's response): 1.7 min on 16 vCPUs (Intel Xeon).", "phonopy, phonon spectrum and thermal properties from given force constants (32 atoms): 6 s on 4 vCPUs (AMD EPYC).", "phonopy, phonon density of states from given force constants (32 atoms): 4 s on 4 vCPUs (AMD EPYC).", "phonopy, phonon dispersion from given force constants (32 atoms): 3 s on 4 vCPUs (AMD EPYC).", "Together these used 29 vCPU-hours."]}}